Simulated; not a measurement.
{"formula": "SrSc4Ni5", "space_group": "P4/mmm", "property": "plasma frequency and Fermi velocity", "method": {"name": "r²SCAN", "program": "The DFT code and BoltzTraP2 26.3.1", "known_error": "In our tests on 28 metals, its plasma frequencies missed the measured ones by 13% in the median and were mostly too high, most of all in the magnets Fe and FeSn, at 1.7 and 2.6 times the measured."}, "notes": ["BoltzTraP2 interpolated the bands from 814 irreducible k-points. The sums over the Fermi surface are at 300 K, without spin–orbit coupling. The plasma frequency is Drude's, unscreened. All electrons are taken to have one mean free path λ, which isn't calculated. Correlations that make electrons heavier are left out."], "values": {"plasma_frequency_eV": 4.64, "rms_fermi_velocity_1e5_m_per_s": 4.77, "resistivity_times_mean_free_path_1e-16_ohm_m2": 11.5, "lowest_plasma_frequency_eV": 2.39, "highest_plasma_frequency_eV": 5.43, "resistivity_times_mean_free_path_along_best_axis_1e-16_ohm_m2": 8.69, "resistivity_times_mean_free_path_along_worst_axis_1e-16_ohm_m2": 33.4}, "structure": {"cell": {"a": 3.213, "c": 16.36}, "sites": [["Sr", "1a", 0, 0, 0], ["Sc", "2g", 0, 0, 0.2164], ["Sc", "2g", 0, 0, 0.406], ["Ni", "1d", 0.5, 0.5, 0.5], ["Ni", "2h", 0.5, 0.5, 0.138], ["Ni", "2h", 0.5, 0.5, 0.315]], "relaxed_in": "r²SCAN", "starting_structure": "a guess, made by putting other elements into a known structure and scaling its cell"}, "ground_state": {"method": "r²SCAN", "program": "dft", "energy_above_hull_meV_per_atom": 108, "magnetic_order": "none"}, "notes_on_the_results": {"notes": ["The plasma frequency is 5.43 eV in the ab plane and 2.39 along c, with a root mean square of 4.64. On their own k-mesh, these sums have 0.61 states per eV and atom at the Fermi level.", "The resistivity times λ is 8.69 × 10⁻¹⁶ Ω m² in the ab plane and 33.4 along c, with a harmonic mean of 11.5."]}, "run_times": {"this_property": ["r²SCAN single point with band energies (10 atoms, 288 k-points, bands at 57 k-points): 33 s on 4 vCPUs (Intel Xeon).", "r²SCAN single point with band energies, 6 runs (10 atoms, 288 k-points): from 16 s (bands at 132 k-points) to 29 s (bands at 814 k-points) on 16 vCPUs (Intel Xeon), summing to 2.4 min.", "BoltzTraP2, band interpolation and Boltzmann transport, 4 runs (10 atoms, 9 bands): from 4 s (57 irreducible k-points) to 9 s (814 irreducible k-points) on 4 vCPUs (Intel Xeon), summing to 24 s.", "Together these used 43 vCPU-minutes."]}}